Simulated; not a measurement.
{"series": "Wet etching by OH⁻ with N(CH₃)₄⁺, with 3 further water molecules: Si–SiH₃, with H or F on the centre", "what_changes": "the number of F groups on the centre", "about": "These values are gathered from the members' own records, and the series may have further members that aren't given here. A pair of members is compared in the methods that have both. The methods disagree on it if two put it in opposite orders, each by more than any stated margin, and it's otherwise too close to tell if one is within that margin. Signs are counted likewise. A percentage is null where the mean size is within the margin. Agreement between methods doesn't show that they're right.", "quantities": [{"quantity": "the free-energy barrier at 25 °C, in kJ/mol, as the largest rise from the separate reactants, their complex or an intermediate", "methods_and_checks": ["Each cluster is a free molecule, whose name gives the bond that breaks after a dash, or as atoms 1 and 2 of its SMILES, and one step's rate isn't a film's etch rate. The functionals' values are def2-TZVPD single points by PySCF 2.15.1, in SMD water unless another continuum is named, on B3LYP-D4's structures, which a learned potential proposed, and with B3LYP-D4's vibrations. Any CCSD(T) is Psi4 1.11's DLPNO, with MP2's correction to the basis limit and ωB97M-V's solvation. The separate reactants are the cluster alone, and the etchant with its waters, each at 1 mol/L but for water, which is pure. Every method's barrier is along the path whose top is the lowest found by ωB97M-V, though it may start from a minimum beside that path, and every method's highest free energy is on that same path, which needn't be the lowest by the other methods. These calculations missed their check against measurements. ωB97M-V's barriers are 13 kJ/mol (17%) off on average for molecules in water, and order 49 of 53 clearly different pairs rightly, but its differences are about as far off as the measured ones are large. Against films' etch rates it's 27 kJ/mol (30%) off for Si, Ge and their compounds, and 44 (54%) too low for metals' oxides. It orders only 24 of 35 clear pairs of films rightly, and wrongly makes nitride faster than silica in dilute HF, and Ge slower than Si in H₂O₂.", "Water's own path also runs in such a bath, so a barrier above water's doesn't mean that this etchant slows the step.", "The etchant's parts start together, and the cost of bringing them together from a dilute bath is left out."], "members": [{"member": "SiH₃–SiH₃", "note": "Associative. Its zero leaves out the coming together of C₄H₁₂N⁺ and OH⁻ from a dilute bath, whose free energy is +6 kJ/mol by ωB97M-V at 1 mol/L, from three waters round each.", "ωB97M-V": 41.6, "PBE0-D3(BJ)": 44.4, "r²SCAN-D4": 43.3, "LC-ωPBE-D3(BJ)": 46.0, "ωB97M-V in C-PCM": 36.5}, {"member": "SiH₂F–SiH₃", "note": "Associative. Its zero leaves out the coming together of C₄H₁₂N⁺ and OH⁻ from a dilute bath, whose free energy is +6 kJ/mol by ωB97M-V at 1 mol/L, from three waters round each. Its record lists a doubt.", "ωB97M-V": 27.4, "PBE0-D3(BJ)": 27.0, "r²SCAN-D4": 28.4, "LC-ωPBE-D3(BJ)": 41.0, "ωB97M-V in C-PCM": 31.7}, {"member": "SiHF₂–SiH₃", "note": "Associative. Its zero leaves out the coming together of C₄H₁₂N⁺ and OH⁻ from a dilute bath, whose free energy is +6 kJ/mol by ωB97M-V at 1 mol/L, from three waters round each.", "ωB97M-V": 51.3, "PBE0-D3(BJ)": 52.4, "r²SCAN-D4": 54.2, "LC-ωPBE-D3(BJ)": 69.6, "ωB97M-V in C-PCM": 47.9}, {"member": "SiF₃–SiH₃", "note": "Associative. Its zero leaves out the coming together of C₄H₁₂N⁺ and OH⁻ from a dilute bath, whose free energy is +6 kJ/mol by ωB97M-V at 1 mol/L, from three waters round each.", "ωB97M-V": 75.7, "PBE0-D3(BJ)": 75.5, "r²SCAN-D4": 72.2, "LC-ωPBE-D3(BJ)": 94.0, "ωB97M-V in C-PCM": 76.7}], "agreement": {"margin": 4.0, "all methods": {"on_each_member's_sign": {"agree": 4, "disagree": 0}, "on_each_pair's_order": {"agree": 6, "disagree": 0}}, "PBE0-D3(BJ) against ωB97M-V": {"on_each_member's_sign": {"agree": 4, "disagree": 0}, "on_each_pair's_order": {"agree": 6, "disagree": 0}, "mean_difference": 0.825, "mean_absolute_difference_as_percent_of_the_mean_size": 2.3, "mean_absolute_difference_in_changes_between_members_as_percent_of_their_mean_size": 7.1}, "r²SCAN-D4 against ωB97M-V": {"on_each_member's_sign": {"agree": 4, "disagree": 0}, "on_each_pair's_order": {"agree": 6, "disagree": 0}, "mean_difference": 0.525, "mean_absolute_difference_as_percent_of_the_mean_size": 4.6, "mean_absolute_difference_in_changes_between_members_as_percent_of_their_mean_size": 12.9}, "LC-ωPBE-D3(BJ) against ωB97M-V": {"on_each_member's_sign": {"agree": 4, "disagree": 0}, "on_each_pair's_order": {"agree": 6, "disagree": 0}, "mean_difference": 13.6, "mean_absolute_difference_as_percent_of_the_mean_size": 27.9, "mean_absolute_difference_in_changes_between_members_as_percent_of_their_mean_size": 30.0}, "ωB97M-V in C-PCM against ωB97M-V": {"on_each_member's_sign": {"agree": 4, "disagree": 0}, "on_each_pair's_order": {"agree": 6, "disagree": 0}, "mean_difference": -0.8, "mean_absolute_difference_as_percent_of_the_mean_size": 7.0, "mean_absolute_difference_in_changes_between_members_as_percent_of_their_mean_size": 21.1}}}, {"quantity": "the path's highest free energy above the separate reactants at 25 °C, in kJ/mol", "methods_and_checks": ["Each cluster is a free molecule, whose name gives the bond that breaks after a dash, or as atoms 1 and 2 of its SMILES, and one step's rate isn't a film's etch rate. The functionals' values are def2-TZVPD single points by PySCF 2.15.1, in SMD water unless another continuum is named, on B3LYP-D4's structures, which a learned potential proposed, and with B3LYP-D4's vibrations. Any CCSD(T) is Psi4 1.11's DLPNO, with MP2's correction to the basis limit and ωB97M-V's solvation. The separate reactants are the cluster alone, and the etchant with its waters, each at 1 mol/L but for water, which is pure. Every method's barrier is along the path whose top is the lowest found by ωB97M-V, though it may start from a minimum beside that path, and every method's highest free energy is on that same path, which needn't be the lowest by the other methods. These calculations missed their check against measurements. ωB97M-V's barriers are 13 kJ/mol (17%) off on average for molecules in water, and order 49 of 53 clearly different pairs rightly, but its differences are about as far off as the measured ones are large. Against films' etch rates it's 27 kJ/mol (30%) off for Si, Ge and their compounds, and 44 (54%) too low for metals' oxides. It orders only 24 of 35 clear pairs of films rightly, and wrongly makes nitride faster than silica in dilute HF, and Ge slower than Si in H₂O₂.", "Water's own path also runs in such a bath, so a barrier above water's doesn't mean that this etchant slows the step.", "The etchant's parts start together, and the cost of bringing them together from a dilute bath is left out."], "members": [{"member": "SiH₃–SiH₃", "ωB97M-V": 41.6, "PBE0-D3(BJ)": 44.4, "r²SCAN-D4": 43.3, "LC-ωPBE-D3(BJ)": 46.0, "ωB97M-V in C-PCM": 36.5}, {"member": "SiH₂F–SiH₃", "ωB97M-V": 27.4, "PBE0-D3(BJ)": 26.3, "r²SCAN-D4": 28.4, "LC-ωPBE-D3(BJ)": 28.6, "ωB97M-V in C-PCM": 31.7}, {"member": "SiHF₂–SiH₃", "ωB97M-V": 26.3, "PBE0-D3(BJ)": 28.7, "r²SCAN-D4": 25.6, "LC-ωPBE-D3(BJ)": 27.8, "ωB97M-V in C-PCM": 27.2}, {"member": "SiF₃–SiH₃", "ωB97M-V": 33.0, "PBE0-D3(BJ)": 35.0, "r²SCAN-D4": 32.8, "LC-ωPBE-D3(BJ)": 35.9, "ωB97M-V in C-PCM": 34.4}], "agreement": {"margin": 4.0, "all methods": {"on_each_member's_sign": {"agree": 4, "disagree": 0}, "on_each_pair's_order": {"agree": 3, "disagree": 0, "too_close_to_tell": 3}}, "PBE0-D3(BJ) against ωB97M-V": {"on_each_member's_sign": {"agree": 4, "disagree": 0}, "on_each_pair's_order": {"agree": 5, "disagree": 0, "too_close_to_tell": 1}, "mean_difference": 1.52, "mean_absolute_difference_as_percent_of_the_mean_size": 6.5, "mean_absolute_difference_in_changes_between_members_as_percent_of_their_mean_size": 23.5}, "r²SCAN-D4 against ωB97M-V": {"on_each_member's_sign": {"agree": 4, "disagree": 0}, "on_each_pair's_order": {"agree": 5, "disagree": 0, "too_close_to_tell": 1}, "mean_difference": 0.45, "mean_absolute_difference_as_percent_of_the_mean_size": 2.8, "mean_absolute_difference_in_changes_between_members_as_percent_of_their_mean_size": 16.3}, "LC-ωPBE-D3(BJ) against ωB97M-V": {"on_each_member's_sign": {"agree": 4, "disagree": 0}, "on_each_pair's_order": {"agree": 5, "disagree": 0, "too_close_to_tell": 1}, "mean_difference": 2.5, "mean_absolute_difference_as_percent_of_the_mean_size": 7.8, "mean_absolute_difference_in_changes_between_members_as_percent_of_their_mean_size": 21.4}, "ωB97M-V in C-PCM against ωB97M-V": {"on_each_member's_sign": {"agree": 4, "disagree": 0}, "on_each_pair's_order": {"agree": 3, "disagree": 0, "too_close_to_tell": 3}, "mean_difference": 0.375, "mean_absolute_difference_as_percent_of_the_mean_size": 9.1, "mean_absolute_difference_in_changes_between_members_as_percent_of_their_mean_size": 55.7}}}]}